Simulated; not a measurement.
{"material": "Fm-3m PbTe(110) on Pnma Ca₃AsN(100)", "family": "junctions of semiconductors and insulators", "design": {"substrate": "Ca3AsN", "film": "PbTe", "fit": 1}, "method": "One abrupt interface between two stoichiometric slabs in vacuum, at 0 K, with the film strained to the substrate. Indices are on the axes of each space group's standard setting. Each crystal was relaxed beforehand in r²SCAN+rVV10 in VASP. The learned potential PET-MAD ranked its faces and endings, and with D3 chose the arrangement, and but for magnetic metals and some other magnets set the film's thinning and inner displacements and each slab's far face, which DFT holds as they are. r²SCAN+rVV10 in our DFT code (PAW, 480 eV, dipole correction) relaxed up to 6 Å on each side of the interface, and the same atoms of each slab alone, for up to three pairs of endings. The values are those of the pair with the highest work of separation less the cost of its two cuts, which is the potential's less what the bare slabs gain in DFT. Band edges are those of the unstrained bulk crystals in HSE06, plus any spin–orbit shift, lined up by the atoms' potentials in each slab's middle, and followed to the interface along any field there. The spin–orbit shifts of PbTe are HSE06's own, on that build. They're how far the whole zone's edges move, against the mean potential, when the coupling is turned on. The spin–orbit shifts of Ca₃AsN are from r²SCAN in VASP.", "check_against_measurements": {"summary": "The valence offsets were compared with published measurements on 103 pairs, whatever face was measured, and the conduction offsets on 40, many of them derived from measured gaps. They were 0.91 and 0.93 eV off (root mean square). Half of the valence offsets were within 0.38 eV, but 19 missed by over 1 eV, and the worst by 3.9 eV. Sorted afterwards, those with a face that is said to be made neutral by a partly filled plane, or with a warning of a field, did no better than predicting no change, and those with a gap of over 6 eV were about 1.2 eV off. The work and the dipole are unchecked. About a fifth of the library was added after this comparison: most of its magnets, ordered alloys and semimetals, every crystal of over 24 atoms, and those with Pr, Nd or a noble gas.", "properties": {"valence offset": {"bar": "missed, with a mean error in a change of 0.92 eV, against a bar of 0.35 and 1.76 for predicting no change", "least_change_taken_as_resolved": "0.95 eV"}, "conduction offset": {"bar": "missed, with a mean error in a change of 0.70 eV, against a bar of 0.35 and 1.42 for predicting no change", "least_change_taken_as_resolved": "0.95 eV"}}}, "known_limit": "Our DFT code often warns that a k-mesh, which is shifted off Γ, lacks the crystal's symmetry. For 107 bulk crystals with that warning, the HSE06 gaps were within 0.1 eV of VASP's. Its effect on the slabs is untested.", "warnings": ["Nothing tests how far the two crystals would react in time, or whether this interface could be grown. Other faces, endings or oxygen contents can give very different values."], "caution": "Some of these results are doubtful; see the notes after them.", "substrate": {"formula": "Ca3AsN", "space_group": "Pnma", "lattice_lengths_A": [6.69, 9.496, 6.699], "face": "(100)", "cells_in_the_ending": 1, "outer_planes_before_relaxing": "Ca₂, Ca₂As₂N₂ at 1.5 Å, Ca₂ at 2.9 Å", "on_the_relaxed_bare_face": "each element's outermost atom lies at a depth of 0.0 Å for Ca, 1.1 Å for N and 1.3 Å for As", "hse06_gap_eV": 1.63, "r2scan_rvv10_gap_without_spin_orbit_coupling_eV": 1.2, "spin_orbit_coupling_included": true, "bare_ionisation_energy_eV": 2.22, "bare_electron_affinity_eV": 0.59}, "film": {"formula": "PbTe", "space_group": "Fm-3m", "lattice_lengths_A": [6.508, 6.508, 6.508], "face": "(110)", "cells_in_the_ending": 1, "outer_planes_before_relaxing": "PbTe, PbTe at 2.3 Å", "on_the_relaxed_bare_face": "each element's outermost atom lies at a depth of 0.0 Å for Te and 0.1 Å for Pb", "note": "The lattice lengths are the unstrained crystal's, and the bare levels the strained film's.", "hse06_gap_eV": 0.2, "r2scan_rvv10_gap_without_spin_orbit_coupling_eV": 1.03, "spin_orbit_coupling_included": true, "bare_ionisation_energy_eV": 4.8, "bare_electron_affinity_eV": 4.6}, "fit": "2 cells of PbTe(110) on 1 of Ca₃AsN(100), with [001] along [001], in 63.6 Å² and 110 atoms; the film is strained by +3.2% and +2.9% in the plane and −2.4% along its normal", "values": {"valence_offset_eV": null, "conduction_offset_eV": null, "work_of_separation_J_per_m2": 1.08, "shortest_distance_across_A": 2.92, "interface_dipole_eV": null, "alignment": null}, "standard_errors": {"valence_offset_eV": null, "conduction_offset_eV": null, "interface_dipole_eV": null}, "definitions": {"valence_offset_eV": "The film's valence edge less the substrate's.", "conduction_offset_eV": "The film's conduction edge less the substrate's.", "work_of_separation_J_per_m2": "The energy to part the interface into two relaxed slabs, with the film still strained.", "shortest_distance_across_A": "The shortest distance between an atom of the substrate and one of the film.", "interface_dipole_eV": "How far joining raises the film's levels against the substrate's, from where a common vacuum level puts them.", "standard_errors": "Rough allowances for tied endings, a field in a slab, charge in r²SCAN's bands or a semimetal's gap on the k-mesh. They aren't statistical, and leave out the method's own error."}, "search": ["the learned potential PET-MAD, with D3's dispersion, relaxed 32 placings of 2 pairs of endings, and has a work of separation of 1.12 J/m² for this one", "Ca₃AsN ends, before relaxing and in one cell of its face, in Ca₂, Ca₂As₂N₂ at 1.5 Å, Ca₂ at 2.9 Å", "PbTe ends, before relaxing and in one cell of its face, in PbTe, PbTe at 2.3 Å"], "other_endings": null, "bonding": "shortest distance across 2.92 Å (Pb–As, the film's atom first); contacts within 1.17 times their covalent radii and 0.7 Å of both atoms' shortest: Pb–As 3.1 per nm² at 2.92–2.99 Å, Te–Ca 9.4 per nm² at 3.20–3.24 Å, Pb–Ca 3.1 per nm² at 3.61–3.62 Å", "structure": {"cell_A": [[6.699, 0.0, 0.0], [0.0, 9.496, 0.0], [0.0, 0.0, 57.6]], "symbols": "Ca Ca As Ca N N Ca As Ca Ca Ca Ca As Ca N N Ca As Ca Ca Ca Ca As Ca N N Ca As Ca Ca Ca Ca As Ca N N Ca As Ca Ca Ca Ca As Ca N N Ca As Ca Ca Ca Ca As Ca N N Ca As Ca Ca Ca Ca As Ca N N Ca As Ca Ca Pb Te Pb Te Pb Te Pb Te Pb Te Pb Te Pb Te Pb Te Pb Te Pb Te Pb Te Pb Te Pb Te Pb Te Pb Te Pb Te Pb Te Pb Te Pb Te Pb Te", "substrate_atoms": 70, "positions_from_the_learned_potential_A": [[1.33, 4.79, 6.62], [1.33, 9.46, 6.61], [0.2, 2.38, 7.91], [3.67, 7.12, 7.73], [3.22, 4.78, 7.77], [3.22, 9.46, 7.77], [3.41, 2.37, 7.81], [0.13, 7.13, 7.99], [5.29, 4.64, 9.12], [5.29, 0.1, 9.12], [1.94, 4.88, 9.73], [1.94, 9.36, 9.73], [3.4, 2.38, 11.03], [6.47, 7.12, 11.1], [6.69, 4.75, 11.11], [6.69, 9.49, 11.11], [0.19, 2.37, 11.1], [3.36, 7.12, 11.22], [4.82, 4.58, 12.56], [4.82, 0.17, 12.56], [1.48, 4.92, 12.96], [1.48, 9.33, 12.96], [6.69, 2.37, 14.34], [3.58, 7.12, 14.4], [3.35, 4.75, 14.43], [3.35, 0.0, 14.43], [3.12, 2.37, 14.46], [0.01, 7.12, 14.51], [5.22, 4.58, 15.9], [5.22, 0.17, 15.9], [1.87, 4.92, 16.3], [1.87, 9.33, 16.3], [3.36, 2.37, 17.69], [6.47, 7.12, 17.74], [0.0, 4.75, 17.77], [0.0, 0.0, 17.77], [0.23, 2.37, 17.8], [3.34, 7.12, 17.86], [4.82, 4.58, 19.25], [4.82, 0.17, 19.25], [1.48, 4.92, 19.65], [1.48, 9.33, 19.65], [6.69, 2.37, 21.03], [3.58, 7.12, 21.09], [3.35, 4.75, 21.12], [3.35, 0.0, 21.12], [3.12, 2.37, 21.15], [0.01, 7.12, 21.2], [5.22, 4.58, 22.59], [5.22, 0.17, 22.59], [1.87, 4.92, 22.99], [1.87, 9.33, 22.99], [3.35, 2.37, 24.25], [6.52, 7.12, 24.43], [0.01, 4.74, 24.45], [0.01, 0.01, 24.45], [0.23, 2.37, 24.44], [3.38, 7.12, 24.39], [4.7, 4.62, 25.78], [4.7, 0.12, 25.78], [1.26, 4.83, 26.52], [1.26, 9.42, 26.52], [6.5, 2.37, 27.63], [3.24, 7.12, 27.61], [3.34, 4.73, 27.59], [3.34, 0.02, 27.59], [3.02, 2.38, 27.7], [6.46, 7.12, 27.67], [4.94, 4.72, 29.11], [4.94, 0.04, 29.11], [3.82, 0.01, 50.84], [0.11, 0.01, 50.99], [0.21, 7.13, 48.93], [3.53, 7.13, 48.85], [3.57, 0.01, 46.45], [0.22, 0.01, 46.45], [0.22, 7.13, 44.2], [3.57, 7.13, 44.2], [3.57, 0.01, 41.96], [0.22, 0.01, 41.96], [0.22, 7.13, 39.71], [3.57, 7.13, 39.71], [3.57, 0.01, 37.47], [0.22, 0.01, 37.47], [0.22, 7.13, 35.22], [3.57, 7.13, 35.22], [3.64, 9.49, 33.04], [0.16, 0.01, 32.81], [0.54, 7.13, 30.56], [3.61, 7.13, 30.81], [3.82, 4.75, 50.84], [0.11, 4.76, 50.99], [0.21, 2.38, 48.93], [3.53, 2.38, 48.85], [3.57, 4.76, 46.45], [0.22, 4.76, 46.45], [0.22, 2.38, 44.2], [3.57, 2.38, 44.2], [3.57, 4.76, 41.96], [0.22, 4.76, 41.96], [0.22, 2.38, 39.71], [3.57, 2.38, 39.71], [3.57, 4.76, 37.47], [0.22, 4.76, 37.47], [0.22, 2.38, 35.22], [3.57, 2.38, 35.22], [3.63, 4.77, 33.04], [0.16, 4.75, 32.8], [0.52, 2.38, 30.61], [3.59, 2.38, 30.84]], "relaxed_positions_A": [[1.33, 4.79, 6.62], [1.33, 9.46, 6.61], [0.2, 2.38, 7.91], [3.67, 7.12, 7.73], [3.22, 4.78, 7.77], [3.22, 9.46, 7.77], [3.41, 2.37, 7.81], [0.13, 7.13, 7.99], [5.29, 4.64, 9.12], [5.29, 0.1, 9.12], [1.94, 4.88, 9.73], [1.94, 9.36, 9.73], [3.4, 2.38, 11.03], [6.47, 7.12, 11.1], [6.69, 4.75, 11.11], [6.69, 9.49, 11.11], [0.19, 2.37, 11.1], [3.36, 7.12, 11.22], [4.82, 4.58, 12.56], [4.82, 0.17, 12.56], [1.48, 4.92, 12.96], [1.48, 9.33, 12.96], [6.69, 2.37, 14.34], [3.58, 7.12, 14.4], [3.35, 4.75, 14.43], [3.35, 0.0, 14.43], [3.12, 2.37, 14.46], [0.01, 7.12, 14.51], [5.22, 4.58, 15.9], [5.22, 0.17, 15.9], [1.87, 4.92, 16.3], [1.87, 9.33, 16.3], [3.36, 2.37, 17.69], [6.47, 7.12, 17.74], [0.0, 4.75, 17.77], [0.0, 0.0, 17.77], [0.23, 2.37, 17.8], [3.34, 7.12, 17.86], [4.82, 4.58, 19.25], [4.82, 0.17, 19.25], [1.48, 4.92, 19.65], [1.48, 9.33, 19.65], [6.69, 2.37, 21.03], [3.58, 7.12, 21.09], [3.35, 4.75, 21.12], [3.35, 0.0, 21.12], [3.12, 2.37, 21.15], [0.01, 7.12, 21.2], [5.22, 4.58, 22.59], [5.22, 0.17, 22.59], [1.87, 4.92, 22.99], [1.87, 9.33, 22.99], [3.34, 2.37, 24.29], [6.53, 7.12, 24.42], [-0.0, 4.74, 24.49], [-0.0, 0.01, 24.49], [0.22, 2.37, 24.43], [3.36, 7.12, 24.43], [4.67, 4.64, 25.77], [4.67, 0.11, 25.77], [1.27, 4.82, 26.53], [1.27, 9.43, 26.53], [6.54, 2.38, 27.73], [3.23, 7.12, 27.64], [3.35, 4.73, 27.62], [3.35, 0.02, 27.62], [3.04, 2.38, 27.72], [6.51, 7.12, 27.78], [4.94, 4.73, 29.14], [4.94, 0.03, 29.14], [3.78, -0.0, 50.84], [0.08, 0.0, 50.98], [0.17, 7.12, 48.93], [3.49, 7.12, 48.85], [3.53, 0.0, 46.44], [0.19, 0.0, 46.44], [0.19, 7.13, 44.2], [3.53, 7.13, 44.2], [3.53, 0.0, 41.95], [0.19, 0.0, 41.95], [0.19, 7.13, 39.71], [3.53, 7.13, 39.71], [3.53, 0.0, 37.46], [0.19, 0.0, 37.46], [0.19, 7.13, 35.22], [3.53, 7.13, 35.22], [3.63, 9.49, 33.04], [0.16, 0.01, 32.87], [0.56, 7.13, 30.6], [3.64, 7.12, 30.85], [3.78, 4.75, 50.84], [0.08, 4.75, 50.98], [0.17, 2.37, 48.93], [3.49, 2.37, 48.85], [3.53, 4.75, 46.44], [0.19, 4.75, 46.44], [0.19, 2.38, 44.2], [3.53, 2.38, 44.2], [3.53, 4.75, 41.95], [0.19, 4.75, 41.95], [0.19, 2.38, 39.71], [3.53, 2.38, 39.71], [3.53, 4.75, 37.46], [0.19, 4.75, 37.46], [0.19, 2.38, 35.22], [3.53, 2.38, 35.22], [3.63, 4.76, 33.04], [0.16, 4.75, 32.87], [0.54, 2.38, 30.64], [3.61, 2.38, 30.87]], "largest_force_eV_per_A": 0.026}, "notes_on_the_results": {"warnings": ["Spin–orbit coupling may close or invert PbTe's gap, so its edges may be out by a few tenths of an eV.", "The comparison with measurements had no search of the whole zone, and took every spin–orbit shift from r²SCAN, so it doesn't test how the edges of PbTe are found here."], "why_null": "Values of valence_offset_eV, conduction_offset_eV, interface_dipole_eV, alignment and other_endings that aren't known to be sound are left out."}, "run_times": ["structure search with the learned potential PET-MAD and D3 (110 atoms): 196 s on 16 vCPUs (AMD EPYC).", "r²SCAN+rVV10 potentials and edges of a bulk crystal in our DFT code, 2 runs (2 to 20 atoms): 7 to 8 s each on 16 vCPUs (AMD EPYC, Intel Xeon).", "HSE06 band edges of a bulk crystal in our DFT code (20 atoms): 8 s on 60 vCPUs (AMD EPYC).", "HSE06 band edges of a bulk crystal in our DFT code (2 atoms): 7 s on 16 vCPUs (AMD EPYC).", "r²SCAN+rVV10 relaxation of a slab in our DFT code, 5 runs (40 to 110 atoms): 32 to 1,361 s each on 16 vCPUs (AMD EPYC, Intel Xeon).", "r²SCAN+rVV10 single point of a slab in our DFT code, 5 runs (40 to 110 atoms): 16 to 230 s each on 16 vCPUs (AMD EPYC).", "HSE06 band edges of Ca₃AsN, at listed points and over the zone, in our DFT code (20 atoms): 17 s on 16 vCPUs (AMD EPYC).", "HSE06 band edges of PbTe, at listed points and over the zone, in our DFT code (2 atoms): 8 s on 16 vCPUs (AMD EPYC).", "HSE06 band edges of PbTe over the zone, without and with spin–orbit coupling, each started from r²SCAN, in our DFT code (2 atoms): 23 s on 16 vCPUs (Intel Xeon)."]}